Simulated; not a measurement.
{"property": "ideal shear strength", "host": "AuSn", "host_structure": "NiAs-type", "load": "shear on (1 0 -1 0) along [-1 2 -1 0]", "series": ["Ideal strengths of NiAs-type AuSn", "The ideal strength of NiAs-type crystals in shear on (1 0 -1 0) along [-1 2 -1 0]"], "definition": "The crystal's (1 0 -1 0) planes, whose normal is z, are sheared evenly towards [-1 2 -1 0], which is x, with its atoms and the other five stresses relaxed. The ideal strength is the first peak of the true stress against the engineering strain, along a path that keeps the cell's periodicity and the symmetry that the load leaves. It is an upper bound for a crystal with no defects, and real ones usually fail far below it.", "method": "r²SCAN, PBEsol and RPBE each relaxed the crystal and followed its own path, in VASP 6.6.1 (a patched build), in a cell of 4 atoms with 2,304 k-points and Methfessel–Paxton smearing of 0.2 eV. All values are from plane waves to 600 eV and the PAW datasets Au_sv_GW and Sn_d_GW. Stresses were corrected for the basis's Pulay stress. An optimiser of ours relaxed whatever the load's symmetry leaves free, until what was left should change the stress by about 1% or 0.02 GPa, though a point, even the peak, can be some 6% high where the crystal is about to give way. The highest point was then nudged, within that symmetry, and relaxed again more tightly. A fall of under 2% or 0.12 GPa isn't counted as a peak. The peak is the highest calculated point, so its strain can be off by half a step, and its stress can be about 2% low. The runs had no spin. r²SCAN's path was tested near its highest stress, and further back if it was unstable there. The test took the phonons by finite displacements (Phonopy), at the 3 wavevectors of a supercell of 12 atoms with 224 k-points, and long waves in every direction from the elastic constants under that stress. It misses instabilities at other wavevectors, and any that has healed by that strain. Wavevectors are in the conventional cell's reciprocal vectors. There is no spin–orbit coupling, zero-point motion or temperature.", "known_errors": "On the cases calculated so far, the main method missed its check against published measurements, most of them taken from abstracts or at second hand: a crystal's lowest limit in shear differed from the stress at an indenter's first pop-in by 38% (1.9 GPa) at the median of 22 crystals, and was the higher in 12, and the order was right in 83% of the pairs whose measurements differ by over 30%. In a sample of cases, a finer k-mesh with less smearing moved most peaks by under 1%, but several metals' by up to 7%. Where a curve pauses, the mesh can also decide whether that pause counts as the first peak, and so change the value severalfold. Single points in a second code, our DFT code, on the same structures gave most peak stresses within 2%, and all over 1 GPa within 6%. A metal's first slope is less certain than its peak. ", "doubts": ["Some of these results are doubtful; see the notes after them."], "peak_stress_GPa": {"r2SCAN": 3.24, "PBEsol": 3.18, "RPBE": 2.24}, "agreement": "The methods span 1 GPa, or 35% of their mean size.", "strain_at_the_peak_percent": {"r2SCAN": 31.5, "PBEsol": 35.0, "RPBE": 32.6}, "how_the_path_ends": {"r2SCAN, PBEsol and RPBE": "The stress passes through a smooth peak."}, "earlier_instability": "In r²SCAN the path becomes unstable at about 30.1% strain and 3.19 GPa, which is 98% of its highest stress, by a soft phonon at q = (0.667, -0.333, 0). Beyond that the crystal would leave this path. It may fail there, or turn into a less symmetric form that carries more, which wasn't followed.", "peak_stress_over_modulus_under_this_load_r2SCAN": 0.2, "unstrained_crystal": {"space_group": "P6_3/mmc (194)", "conventional_cell_to_which_the_indices_refer": {"r2SCAN": {"a_ang": 4.357, "c_ang": 5.607, "gamma": 120.0}, "PBEsol": {"a_ang": 4.333, "c_ang": 5.552, "gamma": 120.0}, "RPBE": {"a_ang": 4.461, "c_ang": 5.725, "gamma": 120.0}}, "modulus_under_this_load_from_the_elastic_constants_r2SCAN_GPa": 16.2, "the_same_from_a_parabola_through_the_path's_first_three_points_r2SCAN_GPa": 18.4, "structure_r2SCAN": {"cell_ang": [[-2.179, 0.0, 3.773], [4.357, 0.0, 0.0], [0.0, 5.607, 0.0]], "atoms_ang": ["Au 0.000 0.000 0.000", "Au 0.000 2.803 0.000", "Sn 2.179 1.402 1.258", "Sn 0.000 4.205 2.516"]}}, "path_r2SCAN": {"columns": ["strain_percent", "stress_GPa", "energy_meV_per_atom", "volume_change_percent", "strain_along_z_percent", "the_Au–Sn_bond_that_stretches_most_ang"], "rows": ["0.0 | 0.0 | 0.0 | 0.0 | 0.0 | 2.88", "1.4 | 0.24 | 0.2 | 0.0 | 0.0 | 2.88", "3.5 | 0.56 | 1.5 | 0.0 | -0.1 | 2.881", "7.0 | 0.97 | 5.3 | -0.1 | -0.6 | 2.886", "10.5 | 1.49 | 11.5 | -0.2 | -0.6 | 2.893", "14.0 | 2.03 | 20.4 | -0.3 | -0.5 | 2.903", "17.5 | 2.5 | 31.9 | -0.3 | -0.5 | 2.918", "21.0 | 2.77 | 45.2 | -0.4 | -0.4 | 2.939", "24.5 | 2.92 | 59.4 | -0.4 | -0.7 | 2.969", "28.0 | 3.11 | 74.2 | -0.4 | -1.1 | 3.002", "31.5 | 3.24 | 90.6 | -0.4 | -0.7 | 3.045", "33.2 | 3.18 | 99.1 | -0.2 | 0.1 | 3.072", "35.0 | 2.98 | 107.6 | 0.1 | 1.5 | 3.103"]}, "tests_of_stability_r2SCAN": {"columns": ["strain_percent", "lowest_phonon", "stiffness_of_the_softest_long_wave_GPa"], "rows": ["21.0 | 0.82 THz at q = (0.667, -0.333, 0) | 2.3", "28.0 | 0.38 THz at q = (0.667, -0.333, 0) | 3.0", "31.5 | 0.31i THz at q = (0.667, -0.333, 0) | 1.1"]}, "path_PBEsol_strain_percent_and_stress_GPa": "0.0 0.0; 1.4 0.24; 3.5 0.54; 7.0 0.91; 10.5 1.4; 14.0 1.9; 17.5 2.34; 21.0 2.57; 24.5 2.63; 26.2 2.69; 28.0 2.84; 31.5 3.09; 35.0 3.18; 36.8 3.14; 38.5 2.98", "path_RPBE_strain_percent_and_stress_GPa": "0.0 0.0; 1.4 0.18; 3.5 0.41; 7.0 0.74; 10.5 1.09; 14.0 1.43; 17.5 1.73; 21.0 1.81; 22.8 1.8; 24.5 1.84; 28.0 2.05; 31.5 2.22; 32.6 2.24; 35.0 2.17; 38.5 1.82", "at_the_highest_stress_r2SCAN": {"space_group": "P2_1/m (11)", "stresses_xx_yy_zz_yz_xz_xy_GPa_tension_positive": [0.0, 0.0, -0.01, 0.0, 3.24, 0.0], "bonds_in_the_cell_with_their_lengths_unstrained_and_here_ang": ["4 Au–Sn: 2.88 to 3.05", "4 Au–Sn: 2.88 to 2.96", "2 Au–Au: 2.80 to 2.79", "4 Au–Sn: 2.88 to 2.84"], "new_neighbours_ang": ["2 Sn–Sn: 3.25"], "structure": {"cell_ang": [[-1.006, 0.0, 3.747], [4.39, 0.0, 0.0], [0.0, 5.584, 0.0]], "atoms_ang": ["Au 0.000 0.000 0.000", "Au 0.000 2.792 0.000", "Sn 2.276 1.396 1.278", "Sn 1.108 4.188 2.469"]}}, "notes_on_the_results": {"doubts": ["In RPBE the structure changes abruptly, or the stress dips, just past 21.0% strain and 1.81 GPa, so its highest stress may be another form's."]}, "run_times": ["r²SCAN relaxation of the crystal, in VASP (4 atoms): 704 s on 16 vCPUs (AMD EPYC).", "r²SCAN relaxations along the path, in VASP, 11 runs (4 atoms): 1,213 to 1,793 s each on 16 vCPUs (AMD EPYC, Intel Xeon).", "r²SCAN phonons and stiffness of the unstrained crystal, in VASP (32 atoms): 10,975 s on 32 vCPUs (Intel Xeon).", "r²SCAN phonons and stiffness of the strained crystal, in VASP, 3 runs (12 atoms): 6,579 to 8,795 s each on 32 vCPUs (AMD EPYC).", "PBEsol relaxation of the crystal, in VASP (4 atoms): 75 s on 16 vCPUs (AMD EPYC).", "PBEsol relaxations along the path, in VASP, 4 runs (4 atoms): 1,250 to 1,525 s each on 16 vCPUs (AMD EPYC, Intel Xeon).", "RPBE relaxation of the crystal, in VASP (4 atoms): 90 s on 16 vCPUs (AMD EPYC).", "RPBE relaxations along the path, in VASP, 4 runs (4 atoms): 1,208 to 1,676 s each on 16 vCPUs (AMD EPYC)."]}